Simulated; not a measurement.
{"series": "Adsorption of the methylaluminium chlorides on Si(111), with one F on each top Si atom", "what_changes": "the number of Cl", "about": "These values are gathered from the members' own records, and the series may have further members that aren't given here. A pair of members is compared in the methods that have both. The methods disagree on it if two put it in opposite orders, each by more than any stated margin, and it's otherwise too close to tell if one is within that margin. Signs are counted likewise. A percentage is null where the mean size is within the margin. Agreement between methods doesn't show that they're right.", "quantities": [{"quantity": "adsorption energy, in eV", "methods_and_checks": ["Plane-wave PAW DFT, with one adsorbate in a periodic slab's cell. A learned potential proposed the poses, r²SCAN+rVV10 relaxed the best, and the other functionals took its lowest structure, which they relaxed again on metals and left as it was elsewhere, so another form may be lower in them. Each value is for the lowest structure found in which the adsorbate stays whole, counted from the clean slab and the free adsorbate, and is negative for binding. A member that reacted in every start, or in effect in its lowest structure, is missing. Reactions weren't searched for and no barrier was calculated, so a member with no remark on a lower product may be only metastable too. Members can also differ in their cell, as each one's coverage shows, and unlike surfaces in their slab's thickness and in how fully they're ended."], "members": [{"member": "AlMe3", "note": "0.9 per nm²; Al partly bonded to the surface's F at 2.37 Å; counted from the monomer, though its vapour can be largely dimers; its class is unchecked against measurements", "r²SCAN+rVV10": -0.38, "rev-vdW-DF2": -0.33, "RPBE-D3": -0.29, "HSE06-D3": -0.43, "ωB97M-V": -0.39}, {"member": "AlMe2Cl", "note": "0.9 per nm²; Al bonded to the surface's F at 2.03 Å; counted from the monomer, though its vapour can be largely dimers; the search also met a lower product of a reaction, at -0.73 eV in r²SCAN+rVV10; its class is unchecked against measurements", "r²SCAN+rVV10": -0.48, "rev-vdW-DF2": -0.39, "RPBE-D3": -0.24, "HSE06-D3": -0.49, "ωB97M-V": -0.51}, {"member": "AlCl3", "note": "0.9 per nm²; Al bonded to the surface's F at 1.98 Å; counted from the monomer, though its vapour can be largely dimers; its class is unchecked against measurements", "r²SCAN+rVV10": -0.59, "rev-vdW-DF2": -0.46, "RPBE-D3": -0.36, "HSE06-D3": -0.64, "ωB97M-V": -0.59}], "agreement": {"margin": 0.05, "all methods": {"on_each_member's_sign": {"agree": 3, "disagree": 0}, "on_each_pair's_order": {"agree": 2, "disagree": 0, "too_close_to_tell": 1}}, "rev-vdW-DF2 against r²SCAN+rVV10": {"on_each_member's_sign": {"agree": 3, "disagree": 0}, "on_each_pair's_order": {"agree": 3, "disagree": 0}, "mean_difference": 0.09, "mean_absolute_difference_as_percent_of_the_mean_size": 18.6, "mean_absolute_difference_in_changes_between_members_as_percent_of_their_mean_size": 38.1}, "RPBE-D3 against r²SCAN+rVV10": {"on_each_member's_sign": {"agree": 3, "disagree": 0}, "on_each_pair's_order": {"agree": 2, "disagree": 0, "too_close_to_tell": 1}, "mean_difference": 0.187, "mean_absolute_difference_as_percent_of_the_mean_size": 38.6, "mean_absolute_difference_in_changes_between_members_as_percent_of_their_mean_size": 71.4}, "HSE06-D3 against r²SCAN+rVV10": {"on_each_member's_sign": {"agree": 3, "disagree": 0}, "on_each_pair's_order": {"agree": 3, "disagree": 0}, "mean_difference": -0.0367, "mean_absolute_difference_as_percent_of_the_mean_size": 7.6, "mean_absolute_difference_in_changes_between_members_as_percent_of_their_mean_size": 19.0}, "ωB97M-V against r²SCAN+rVV10": {"on_each_member's_sign": {"agree": 3, "disagree": 0}, "on_each_pair's_order": {"agree": 3, "disagree": 0}, "mean_difference": -0.0133, "mean_absolute_difference_as_percent_of_the_mean_size": 2.8, "mean_absolute_difference_in_changes_between_members_as_percent_of_their_mean_size": 14.3}}}]}